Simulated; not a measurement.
{"series": "In in place of Pt at the dislocations of Pt", "what_changes": "the dislocation", "about": "These values are gathered from the members' own records, and the series may have further members that aren't given here. A pair of members is compared in the methods that have both. The methods disagree on it if two put it in opposite orders, each by more than any stated margin, and it's otherwise too close to tell if one is within that margin. Signs are counted likewise. A percentage is null where the mean size is within the margin. Agreement between methods doesn't show that they're right.", "quantities": [{"quantity": "the binding energy at the best place found, in eV (positive for attraction)", "methods_and_checks": ["Plane-wave PAW DFT, on periodic arrays of dislocations 1 to 4 nm apart. PBEsol relaxed the structures, or RPBE those of Fe, Co and Ni, and the other methods are single points. This kind of calculation narrowly missed its check against measurements. r²SCAN gave 9 of 13 bindings within a factor of 1.5 (median error 18%), while H in Al, N in Fe, O in Ta and Ag in Al were 36 to 70% too weak. Differences between like cases had 13 of 16 signs right, but a median error of 53%, where 50% was allowed. That covers only the hosts Al, Fe, Ni, Cu, Ag, Ta and W."], "members": [{"member": "1/2⟨110⟩ edge dislocation", "PBEsol": 0.5}, {"member": "1/2⟨110⟩ 60° dislocation"}]}]}